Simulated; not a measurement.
{"series": "Wet etching by HO₂⁻, as an oxidant, with 1 further water molecule: MH–H with two M′H₃ groups", "what_changes": "the elements M and M′", "about": "These values are gathered from the members' own records, and the series may have further members that aren't given here. A pair of members is compared in the methods that have both. The methods disagree on it if two put it in opposite orders, each by more than any stated margin, and it's otherwise too close to tell if one is within that margin. Signs are counted likewise. A percentage is null where the mean size is within the margin. Agreement between methods doesn't show that they're right.", "quantities": [{"quantity": "the free-energy barrier at 25 °C, in kJ/mol, as the largest rise from the separate reactants, their complex or an intermediate", "methods_and_checks": ["Each cluster is a free molecule, whose name gives the bond that breaks after a dash, or as atoms 1 and 2 of its SMILES, and one step's rate isn't a film's etch rate. The functionals' values are def2-TZVPD single points by PySCF 2.15.1, in SMD water unless another continuum is named, on B3LYP-D4's structures, which a learned potential proposed, and with B3LYP-D4's vibrations. Any CCSD(T) is Psi4 1.11's DLPNO, with MP2's correction to the basis limit and ωB97M-V's solvation. The separate reactants are the cluster alone, and the etchant with its waters, each at 1 mol/L but for water, which is pure. Every method's barrier is along the path whose top is the lowest found by ωB97M-V, though it may start from a minimum beside that path, and every method's highest free energy is on that same path, which needn't be the lowest by the other methods. These calculations missed their check against measurements. ωB97M-V's barriers are 13 kJ/mol (17%) off on average for molecules in water, and order 49 of 53 clearly different pairs rightly, but its differences are about as far off as the measured ones are large. Against films' etch rates it's 27 kJ/mol (30%) off for Si, Ge and their compounds, and 44 (54%) too low for metals' oxides. It orders only 24 of 35 clear pairs of films rightly, and wrongly makes nitride faster than silica in dilute HF, and Ge slower than Si in H₂O₂.", "The continuum alone hydrates a small ion too weakly, so with few waters the separate reactants lie too high, by tens of kJ/mol where there are none, and the levels above them are too low. The barrier can still be much higher, with so little water to carry a proton or hydrate the group that leaves.", "In our oxidations by peroxides, ωB97M-V is on average 14 kJ/mol (about 12% of the barrier) above CCSD(T) at 100 highest saddles whose O–O is over 1.7 Å, by up to 49, but on average level with it at 292 shorter ones. So a barrier with a long O–O is probably too high, and its choice between two mechanisms with unlike O–O lengths is unreliable.", "The products' complex is the lowest oxidised form that was found, which may lie further steps beyond the last saddle."], "members": [{"member": "SiH(SiH₃)₂–H", "note": "Oxidation in several steps.", "ωB97M-V": 72.4, "PBE0-D3(BJ)": 55.4, "r²SCAN-D4": 24.2, "LC-ωPBE-D3(BJ)": 95.2, "CCSD(T)": 58.7, "ωB97M-V in C-PCM": 62.5}, {"member": "GeH(GeH₃)₂–H", "note": "Oxidation in one step.", "ωB97M-V": 128.7, "PBE0-D3(BJ)": 107.2, "r²SCAN-D4": 78.7, "LC-ωPBE-D3(BJ)": 151.4, "ωB97M-V in C-PCM": 130.6}], "agreement": {"margin": 4.0, "all methods": {"on_each_member's_sign": {"agree": 2, "disagree": 0}, "on_each_pair's_order": {"agree": 1, "disagree": 0}}, "PBE0-D3(BJ) against ωB97M-V": {"on_each_member's_sign": {"agree": 2, "disagree": 0}, "on_each_pair's_order": {"agree": 1, "disagree": 0}, "mean_difference": -19.2, "mean_absolute_difference_as_percent_of_the_mean_size": 19.1, "mean_absolute_difference_in_changes_between_members_as_percent_of_their_mean_size": 8.0}, "r²SCAN-D4 against ωB97M-V": {"on_each_member's_sign": {"agree": 2, "disagree": 0}, "on_each_pair's_order": {"agree": 1, "disagree": 0}, "mean_difference": -49.1, "mean_absolute_difference_as_percent_of_the_mean_size": 48.8, "mean_absolute_difference_in_changes_between_members_as_percent_of_their_mean_size": 3.2}, "LC-ωPBE-D3(BJ) against ωB97M-V": {"on_each_member's_sign": {"agree": 2, "disagree": 0}, "on_each_pair's_order": {"agree": 1, "disagree": 0}, "mean_difference": 22.8, "mean_absolute_difference_as_percent_of_the_mean_size": 22.6, "mean_absolute_difference_in_changes_between_members_as_percent_of_their_mean_size": 0.2}, "ωB97M-V in C-PCM against ωB97M-V": {"on_each_member's_sign": {"agree": 2, "disagree": 0}, "on_each_pair's_order": {"agree": 1, "disagree": 0}, "mean_difference": -4.0, "mean_absolute_difference_as_percent_of_the_mean_size": 5.9, "mean_absolute_difference_in_changes_between_members_as_percent_of_their_mean_size": 21.0}}}, {"quantity": "the path's highest free energy above the separate reactants at 25 °C, in kJ/mol", "methods_and_checks": ["Each cluster is a free molecule, whose name gives the bond that breaks after a dash, or as atoms 1 and 2 of its SMILES, and one step's rate isn't a film's etch rate. The functionals' values are def2-TZVPD single points by PySCF 2.15.1, in SMD water unless another continuum is named, on B3LYP-D4's structures, which a learned potential proposed, and with B3LYP-D4's vibrations. Any CCSD(T) is Psi4 1.11's DLPNO, with MP2's correction to the basis limit and ωB97M-V's solvation. The separate reactants are the cluster alone, and the etchant with its waters, each at 1 mol/L but for water, which is pure. Every method's barrier is along the path whose top is the lowest found by ωB97M-V, though it may start from a minimum beside that path, and every method's highest free energy is on that same path, which needn't be the lowest by the other methods. These calculations missed their check against measurements. ωB97M-V's barriers are 13 kJ/mol (17%) off on average for molecules in water, and order 49 of 53 clearly different pairs rightly, but its differences are about as far off as the measured ones are large. Against films' etch rates it's 27 kJ/mol (30%) off for Si, Ge and their compounds, and 44 (54%) too low for metals' oxides. It orders only 24 of 35 clear pairs of films rightly, and wrongly makes nitride faster than silica in dilute HF, and Ge slower than Si in H₂O₂.", "The continuum alone hydrates a small ion too weakly, so with few waters the separate reactants lie too high, by tens of kJ/mol where there are none, and the levels above them are too low. The barrier can still be much higher, with so little water to carry a proton or hydrate the group that leaves.", "In our oxidations by peroxides, ωB97M-V is on average 14 kJ/mol (about 12% of the barrier) above CCSD(T) at 100 highest saddles whose O–O is over 1.7 Å, by up to 49, but on average level with it at 292 shorter ones. So a barrier with a long O–O is probably too high, and its choice between two mechanisms with unlike O–O lengths is unreliable.", "The products' complex is the lowest oxidised form that was found, which may lie further steps beyond the last saddle."], "members": [{"member": "SiH(SiH₃)₂–H", "ωB97M-V": 72.4, "PBE0-D3(BJ)": 55.4, "r²SCAN-D4": 24.2, "LC-ωPBE-D3(BJ)": 95.2, "CCSD(T)": 58.7, "ωB97M-V in C-PCM": 56.3}, {"member": "GeH(GeH₃)₂–H", "ωB97M-V": 128.7, "PBE0-D3(BJ)": 107.2, "r²SCAN-D4": 78.7, "LC-ωPBE-D3(BJ)": 151.4, "ωB97M-V in C-PCM": 130.6}], "agreement": {"margin": 4.0, "all methods": {"on_each_member's_sign": {"agree": 2, "disagree": 0}, "on_each_pair's_order": {"agree": 1, "disagree": 0}}, "PBE0-D3(BJ) against ωB97M-V": {"on_each_member's_sign": {"agree": 2, "disagree": 0}, "on_each_pair's_order": {"agree": 1, "disagree": 0}, "mean_difference": -19.2, "mean_absolute_difference_as_percent_of_the_mean_size": 19.1, "mean_absolute_difference_in_changes_between_members_as_percent_of_their_mean_size": 8.0}, "r²SCAN-D4 against ωB97M-V": {"on_each_member's_sign": {"agree": 2, "disagree": 0}, "on_each_pair's_order": {"agree": 1, "disagree": 0}, "mean_difference": -49.1, "mean_absolute_difference_as_percent_of_the_mean_size": 48.8, "mean_absolute_difference_in_changes_between_members_as_percent_of_their_mean_size": 3.2}, "LC-ωPBE-D3(BJ) against ωB97M-V": {"on_each_member's_sign": {"agree": 2, "disagree": 0}, "on_each_pair's_order": {"agree": 1, "disagree": 0}, "mean_difference": 22.8, "mean_absolute_difference_as_percent_of_the_mean_size": 22.6, "mean_absolute_difference_in_changes_between_members_as_percent_of_their_mean_size": 0.2}, "ωB97M-V in C-PCM against ωB97M-V": {"on_each_member's_sign": {"agree": 2, "disagree": 0}, "on_each_pair's_order": {"agree": 1, "disagree": 0}, "mean_difference": -7.1, "mean_absolute_difference_as_percent_of_the_mean_size": 9.0, "mean_absolute_difference_in_changes_between_members_as_percent_of_their_mean_size": 32.0}}}]}